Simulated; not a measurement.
{"film": "amorphous In–Ga oxide (In:Ga = 1:2)", "defect": "one F in place of an O", "series": "F atoms in place of O in amorphous In–Ga oxide (In:Ga = 1:2), from site to site", "method": "Plane-wave PAW DFT in our DFT code, at the one k-point (¼, ¼, ¼) and at the film's own fixed lattice. r²SCAN found the structures, with the middle of a smooth cutoff at 330 eV in the searches and then at 540 eV. HSE06, DD-PBE0 and HISS are single points at those structures, at 510 eV. DD-PBE0 has 1/ε∞ = 0.284 of exact exchange, by the film's calculated ε∞, and HISS is a double range-separated hybrid. An even number of electrons was relaxed without spin, and then tested for a lower magnetic state in r²SCAN, but not in the hybrids. \"HSE06, relaxed\" is no single point, but has each structure converged again in HSE06. At each charge DFT relaxed starting structures about the site. Where a first round of those gave a form of the wanted sort, with an even number of electrons, a learned potential proposed more. The lowest form of that sort was taken, which needn't be the lowest in the cell. Where hops were searched, it then settled, step by step, into any lower minimum that it reaches with its charge kept, either over less than 0.2 eV or, if that minimum is no hop away, by a way no higher than its lowest hop. The film wasn't annealed about it. At +1 it's the ion F⁻ at the chosen O's site, or within 2.5 Å of it. At −1, r²SCAN searched for a form that traps two further electrons on metals, of which one lies within 4.2 Å of that site or of the ion. Where there is none, or the level (+1/−1) lies over the conduction edge, it's a shallow donor as far as this search shows, and any such trap is at most metastable. Its starts had the ion at or beside its site, so that form and level are for an ion that has had no time to diffuse away. Parting into a neutral vacancy and a distant ion is often lower, and is estimated apart, where both were calculated. That adds the vacancy's formation energy to that of the added ion that is its cell's lowest in r²SCAN, with no interaction or barrier. Charge 0 wasn't searched, since all three traps of one electron that we tested gave it to the band in a larger cell. A hop moves the defect by over 1.5 Å, or changes which anions are bonded to each other. It keeps its charge all the way, and in r²SCAN has a barrier back of at least 0.15 eV. Ways on which the charge leaves for a band weren't aimed at, and don't count. A move of under 2.5 Å counts only if the ion both loses a metal and gains one. Changing places with an O was hardly searched. A hop may only cross the void that it's in, and leaving that can take several times as much, so the lowest doesn't show how mobile it is. Its hops were aimed at places between the film's atoms. Most leave its own site vacant, though an O may move in. Those by way of a second vacancy, which may be far lower, weren't searched. A hop's barrier is r²SCAN's highest saddle over the start, with no zero-point energy or correction for images. Where it has several, those within 0.1 eV of that one were tested too, and some lower ones, as where its prefactor is large. Its rate adds the waiting time over any of them that lengthens the wait by a quarter or more in some method. An untested one may still be the slowest. A rate is along that one way, and counts no time in any minimum but the start. A hop's end may fall further. A single hop may be undone, so these aren't the activation energies of diffusion. Climbing-image nudged elastic bands (NEBs) ran towards the likeliest neighbouring minima. A saddle was sought at each hump, and any that converged was relaxed down both sides, until saddles, or NEBs with no hump, joined the two ends, or a few rounds had run. The lowest hops found are given, with each sort of end in turn. Rates are from harmonic transition-state theory with quantum modes and no thermal expansion, times Skodje and Truhlar's tunnelling factor for a parabolic barrier. A prefactor is one saddle's rate divided by exp(−barrier/kT), so it includes the zero-point energy, which the barrier leaves out. Every method's rate has r²SCAN's prefactor, in which any other mode within 15 cm⁻¹ of zero counts as 15. The modes are the whole cell's, at the lower cutoff. Structures and charges are r²SCAN's. A way that was still unjoined after a few rounds of NEBs was dropped, unless those put it under every joined hop, in which case more were run. In, Ga and Zn count as bonded to O, F or N within 2.65, 2.35 and 2.5 Å, and to Cl within 0.35 more. Two anions are bonded within 2.1 Å, or 2.3 with Cl. A metal's count of O leaves out an added O₂. Its bond to O is broken or made if it passes that length by 0.15 Å on both sides.", "film's_making": "The film is modelled by 8 cubic, periodic and stoichiometric cells of 180 atoms, with no surface and no hydrogen of their own. A learned potential cooled each from a melt, at 10 K/ps from 1,900 to 700 K, at no pressure. r²SCAN relaxed the cells to zero pressure, though a cube keeps a shear stress of about 1 GPa, and aged them: it put a vacancy (neutral, and +2) or a proton at each O, or a hydride beside each metal atom, relaxed, undid that and relaxed again, and kept any form that was over 0.04 eV lower with no O–O or metal–metal bond. A wider search can still find lower ones. A sputtered or ALD film isn't made so, and its structure may differ.", "known_errors": "At 14 sites of seven such defects in two compositions, r²SCAN's search was repeated with about twice the starts and paths. Two, of F and Cl in an O's place, found lower starts and hadn't ended. Of the others' 14 lowest barriers, eight stayed within 0.05 eV, and six fell, by 3 to 23%, so a lower hop is often missed. Converged again in cells four times as large, in r²SCAN at the lower cutoff, 13 barriers moved by 0.06 eV (root mean square; 4% of their mean), and one of them by about 20%. Another, which moves 26 atoms, didn't converge there. At the same structures, 94 r²SCAN barriers, none of them O₂'s, differed in VASP by 0.05 eV (root mean square; 4% of their mean), and the oxide ion's by 9%. Against the RPA at the same structures, 131 barriers of F, Cl, N₂ and the oxide ion differed by 8% in r²SCAN, 4% in HSE06, 5% in DD-PBE0 and 14% in HISS (root mean squares, over their mean of 1.3 eV). These defects' prefactors weren't tested, and nor was the harmonic approximation.", "lab_check": "We know of no measured barrier or rate that is surely this defect's, so these values are unchecked.", "cell": {"atoms": "In24 Ga48 O108", "side_Å": 13.11, "film's_density_g/cm³": 5.82}, "site": "cell 7, site 131 (InGa2), an O that was chosen at random, apart from its cell's others", "charges": [{"charge": "+1", "start": {"it_is": "a fluoride ion", "its_anions": [{"atom": "F", "its_metals_(and_how_many_O_each_has)": "Ga at 1.86 Å (3 O), In at 2.15 Å (5 O)", "Bader_charge_e": -0.79}]}, "search": "18 relaxations at neighbouring places, 17 NEBs and 15 saddles, some of which may be the same", "hops": [{"hop": "F moves to another place", "its_move_Å": 2.4, "its_metals": {"kept": "In", "lost": "Ga", "gained": "InGa"}, "from_its_site_at_the_start_and_the_end_Å": [0.0, 2.4], "an_O_ends_within_1_Å_of_where_it_was": true, "saddles_on_the_way": 2, "film's_change": {"furthest_move": "O by 2.59 Å", "move_over_0.5_Å": "10 O, 1 F, 1 Ga and 1 In", "bonds_broken": "6 In–O and 3 Ga–O", "bonds_made": "2 In–O and 5 Ga–O"}, "saddle": {"its_unstable_mode_moves_most": "O", "its_anions": [{"atom": "F", "its_metals_(and_how_many_O_each_has)": "Ga at 2.11 Å (4 O), In at 2.17 Å (5 O)", "Bader_charge_e": -0.82}], "moving_O's_metals": "Ga at 1.81 Å (4 O), Ga at 1.85 Å (4 O)", "atoms_within_3.5_Å_of_the_moving_O_xyz": "O 0.00 0.00 0.00; Ga 0.97 0.39 -1.47; Ga -1.81 0.25 0.30; F -0.32 2.31 -0.74; O -1.92 -1.55 0.72; O 2.26 -0.88 -1.13; In 0.31 2.36 1.34; Ga -0.55 -1.90 1.90; O -1.57 1.40 1.80; O 2.00 0.90 1.81; O -2.75 0.84 -1.18; O 0.10 -0.09 -3.18; O 1.18 -2.46 1.93; O 1.56 1.89 -2.41; O -0.71 -0.80 3.30; In 2.67 -2.20 0.47", "imaginary_wavenumber_cm⁻¹": 108}, "end": {"it_is": "a fluoride ion", "its_anions": [{"atom": "F", "its_metals_(and_how_many_O_each_has)": "Ga at 1.94 Å (4 O), In at 2.15 Å (4 O), In at 2.53 Å (6 O)", "Bader_charge_e": -0.79}]}, "end_over_the_start_eV": {"r²SCAN": 1.22, "HSE06": 1.09, "DD-PBE0": 1.08, "HISS": 1.07, "HSE06, relaxed": 1.08}, "barrier_eV": {"r²SCAN": 1.68, "HSE06": 1.65, "DD-PBE0": 1.67, "HISS": 1.73, "HSE06, relaxed": 1.64}, "barrier's_range_across_methods": {"eV": 0.09, "percent_of_their_mean": 5}, "zero-point_change_eV": 0.02, "rates": {"100 °C": {"prefactor_THz": 3.5, "log10_of_the_rate_per_second": {"r²SCAN": -10.1, "HSE06": -9.8, "DD-PBE0": -10.0, "HISS": -10.8, "HSE06, relaxed": -9.6}, "range_in_decades": 1.1}, "250 °C": {"prefactor_THz": 4.0, "log10_of_the_rate_per_second": {"r²SCAN": -3.6, "HSE06": -3.3, "DD-PBE0": -3.5, "HISS": -4.0, "HSE06, relaxed": -3.2}, "range_in_decades": 0.8}, "400 °C": {"prefactor_THz": 4.2, "log10_of_the_rate_per_second": {"r²SCAN": 0.0, "HSE06": 0.2, "DD-PBE0": 0.1, "HISS": -0.3, "HSE06, relaxed": 0.3}, "range_in_decades": 0.6}}, "notes": ["Much of the cell rearranges on the way, so its barrier and prefactor may depend strongly on the cell's size."]}], "barriers_of_the_other_hops_that_were_found,_in_r²SCAN_at_the_lower_cutoff_eV": [2.09, 3.35, 3.58], "notes": ["r²SCAN's search also met a minimum 0.51 eV under the start, with the defect 2.6 Å away and 4 of the atoms moved by over 0.5 Å."]}], "note_on_the_runs": "A run of rough relaxations has up to four, with the time of all and the steps of the longest.", "run_times": ["rough r²SCAN relaxations of a search, in our DFT code, 5 runs (180 atoms): 297 to 1,372 s each on 4 vCPUs (AMD EPYC, AMD EPYC 9755, Intel Xeon).", "rough r²SCAN bands, with their saddles and descents, in our DFT code, 17 runs (180 atoms): 830 to 5,130 s each on 4 vCPUs (AMD EPYC, AMD EPYC 9755, Intel Xeon).", "r²SCAN saddle search and single point, in our DFT code (180 atoms): 418 s on 8 vCPUs (Intel Xeon).", "single points in HSE06, DD-PBE0, HISS, with the search for lower states, in our DFT code, 2 runs (180 atoms): 41 to 44 s each on one H100.", "HSE06 saddle search and single point, in our DFT code (180 atoms): 30 s on one H100.", "r²SCAN relaxation and single point, in our DFT code (180 atoms): 535 s on 8 vCPUs (Intel Xeon).", "HSE06 relaxation and single point, in our DFT code (180 atoms): 28 s on one H100.", "the whole cell's rough r²SCAN force constants, by finite differences, in our DFT code, 2 runs (180 atoms): 245 to 256 s each on one H100."]}